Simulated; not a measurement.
{"property": "how strain changes a point defect's energies", "host": "β-Ga2O3", "formula": "Ga2O3", "defect": "Ge on a site of Ga paired with a vacancy of Ga", "symbol": "Ge_Ga–v_Ga", "method": "Plane-wave PAW DFT, in a supercell of 170 sites with one k-point away from Γ, Gaussian smearing of 0.01 eV and no symmetry, at 0 K and without vibrations, dispersion or spin–orbit coupling. Each charge starts from its own lowest site, structure and spin, which a search of many sites, rebonded shapes and random moves had found in r²SCAN and HSE06, without strain and with an older build. HSE06 relaxed the atoms to 0.005 eV/Å without strain, and to 0.01 at each strain of the series. DD-r²SCAN and r²SCAN each moved the atoms again, without strain. Each method has its own lattice and elastic constants, and its cutoff's middle is 510 eV in HSE06, 570 eV in DD-r²SCAN and 570 eV in r²SCAN. DD-r²SCAN is a dielectric-dependent global hybrid on r²SCAN, whose 26.5% of exact exchange is the inverse of r²SCAN's optical permittivity. G₀W₀ gives only the slope of the host's gap, on r²SCAN's orbitals and lattice and among 4×2×2 k-points, and warned that its gap or screening isn't converged. Each relaxed cell was searched for lower electronic states, with an open shell's net spin held. A strained one starts from the unstrained structure and magnetic order, so another form may come lower under strain. Dipoles come from the stress less the perfect supercell's, averaged over the defect's own symmetry. Charged formation energies have Kumagai and Oba's correction, with r²SCAN's static permittivity and its slope in the strain. Their dipoles take the band edge's own slope, in place of the program's estimated offset.", "known_error": "Against measurements, and as a share of their mean size, HSE06 missed the volumes of 12 dopants in Si, Ge, GaAs and diamond by 20% on average, the pressure shifts of 16 levels in Si, Ge, GaAs and InP by 19%, and the traceless dipoles of 6 defects in Si and diamond by 26%, with every clear sign right. Most of those levels' shifts are largely the band's own. No other host was checked, and so no oxide or nitride.", "definitions": "Strain and stress are positive in tension. The conventional cell's a lies along x and its b in the plane of x and y, and tensors are listed as xx, yy, zz, yz, xz and xy. The elastic dipole is minus the formation energy's slope in the strain, with the atoms' chemical potentials fixed. The relaxation volume is that energy's slope in the pressure, where 1 Å³ is 6.24 meV/GPa. It's the crystal's change of volume at a fixed number of sites. An atom's listed neighbours are only its nearest, and may leave out bonds that are over about a tenth longer. So these volumes and the series leave out the new site that a vacancy's atom may take elsewhere, which its formation volume and enthalpy would include. A charged defect's values depend on where its electrons go, and have the Fermi level tied to the valence band's top unless they name the conduction band. Where a strain splits either edge, dipoles and slopes take its mean, while the series takes the highest valence state and the lowest conduction one. Under biaxial strain the crystal is a film on the named plane with a free face, and under uniaxial stress a bar along the named direction with free sides, both by linear elasticity. The values hold only for the printed form and its copies under the host's symmetry. Any form on an unlike site or along an unlike bond wasn't strained, though it can lie close in energy and have slopes of the other sign.", "notes": ["By the search it can also take the charge +1, at which it wasn't strained.", "All the methods share a supercell and k-point that needn't have the host's symmetry. Where an unpaired electron has nearly equal orbitals to choose from, that can pick one or turn the dipole."], "host_crystal": {"space_group": "C2/m", "a_b_c_Å": {"HSE06": [12.279, 3.042, 5.808], "DD-r²SCAN": [12.163, 3.017, 5.77], "r²SCAN": [12.256, 3.04, 5.809]}, "β_in_HSE06_degrees": 103.8, "volume_per_atom_Å3": {"HSE06": 10.53, "DD-r²SCAN": 10.28, "r²SCAN": 10.51}, "bulk_modulus_GPa": {"HSE06": 181, "DD-r²SCAN": 197, "r²SCAN": 181}, "elastic_constants_in_HSE06_GPa": {"C11": 246, "C12": 127, "C13": 135, "C15": -19, "C22": 357, "C23": 81, "C25": 14, "C33": 358, "C35": 8, "C44": 52, "C46": 18, "C55": 76, "C66": 99}, "band_gap_eV": {"HSE06": 4.19, "DD-r²SCAN": 5.74, "r²SCAN": 3.02}, "gap_under_pressure_meV_per_GPa": {"HSE06": 46.3, "DD-r²SCAN": 44.7, "r²SCAN": 45.0, "G₀W₀": 53.8}, "dipole_to_add_per_unit_charge_for_the_conduction_band_in_HSE06_eV": [8.4, 7.8, 9.0, 0.0, -0.6, 0.0]}, "states": [{"charge": 0, "net_spin_μB": 2, "structure_in_HSE06": {"point_group_within_0.04_Å": "2/m", "in_words": "One Ge lies between the sites, with 6 O at 1.90 to 1.93 Å. A site of Ga, which in the perfect crystal has 4 neighbours at a mean 1.84 Å, is empty, with 2 O at 1.75 Å and 2 O at 1.91 to 1.92 Å from its middle. A second has the same distances. The largest moments, in μB, are 0.88 on O and 0.88 on O.", "nearest_atoms_Å": ["Ge 0.00 0.00 0.00", "O 0.31 1.38 -1.28", "O -0.32 1.37 1.27", "O 0.32 -1.37 -1.28", "O -0.32 -1.38 1.27", "O 1.92 0.00 0.20", "O -1.93 0.00 -0.20", "O 1.22 -0.01 3.51", "O -1.23 0.01 -3.51"]}, "Bader_charges_and_volumes_in_HSE06": "Ge +2.59 e and 6.1 Å³; the perfect host's Ga +2.01 e and 7.7 Å³; the perfect host's O -1.34 e and 12.4 Å³", "elastic_dipole_eV": {"HSE06": [-4.4, -18.5, 1.6, 0.0, -3.5, 0.0], "DD-r²SCAN": [-5.1, -19.5, 0.3, 0.0, -3.3, 0.0], "r²SCAN": [-4.4, -18.2, -0.1, 0.0, -3.6, 0.0]}, "relaxation_volume_Å3": {"HSE06": -6.1, "DD-r²SCAN": -6.4, "r²SCAN": -6.5}, "slopes_of_the_formation_energy": {"meV_per_%_of_biaxial_strain": {"(0 0 1)": {"HSE06": 243, "DD-r²SCAN": 252, "r²SCAN": 231}}, "meV_per_%_of_strain_under_uniaxial_stress": {"[1 0 0]": {"HSE06": 6, "DD-r²SCAN": 7, "r²SCAN": 4}}}}, {"charge": -2, "net_spin_μB": 0, "structure_in_HSE06": {"point_group_within_0.1_Å": "2/m", "in_words": "One Ge lies between the sites, with 6 O at 1.84 to 1.94 Å. A site of Ga, which in the perfect crystal has 4 neighbours at a mean 1.84 Å, is empty, with 3 O at 1.78 to 1.84 Å and 1 O at 2.03 Å from its middle. A second has the same distances.", "nearest_atoms_Å": ["Ge 0.00 0.00 0.00", "O -0.30 -1.40 1.31", "O 0.30 1.40 -1.30", "O 0.30 -1.40 -1.30", "O -0.29 1.40 1.31", "O -1.72 0.00 -0.65", "O 1.73 0.00 0.65", "O -2.83 0.00 2.58", "O 2.84 0.00 -2.58"]}, "Bader_charges_and_volumes_in_HSE06": "Ge +2.57 e and 6.0 Å³", "elastic_dipole_eV": {"HSE06": [6.3, -13.5, 5.3, 0.0, 0.9, 0.0], "DD-r²SCAN": [6.0, -14.9, 4.8, 0.0, 1.1, 0.0], "r²SCAN": [6.1, -13.2, 4.5, 0.0, 1.7, 0.0]}, "relaxation_volume_Å3": {"HSE06": 0.3, "DD-r²SCAN": -0.3, "r²SCAN": 0.2}, "relaxation_volume_with_the_Fermi_level_at_the_conduction_band_Å3": {"HSE06": -14.5, "DD-r²SCAN": -14.6, "r²SCAN": -14.3}, "slopes_of_the_formation_energy": {"meV_per_%_of_biaxial_strain": {"(0 0 1)": {"HSE06": 104, "DD-r²SCAN": 117, "r²SCAN": 96}}, "meV_per_%_of_strain_under_uniaxial_stress": {"[1 0 0]": {"HSE06": -89, "DD-r²SCAN": -91, "r²SCAN": -91}}}}], "levels": [{"transition": "(0/-2)", "notes": ["These charges' lowest forms are different centres, on unlike sites, along unlike axes or with their parts exchanged. So this level and its shifts hold only if the defect can move from one to the other."], "above_the_valence_band_eV": {"HSE06": 1.58, "DD-r²SCAN": 2.48, "r²SCAN": 0.76}, "growth_of_its_distance_from_the_valence_band_meV_per_GPa": {"HSE06": 20, "DD-r²SCAN": 19, "r²SCAN": 21}, "growth_of_its_distance_from_the_conduction_band_meV_per_GPa": {"HSE06": 26, "DD-r²SCAN": 26, "r²SCAN": 24}}], "agreement_of_the_methods": "Each of the defect's volumes and slopes has 3 methods. Of the 7 that aren't close to zero, they agree on every sign, and their range is a median 8% of the largest size. They agree on the order of the charges' volumes.", "series_in_HSE06": {"hydrostatic_pressure": {"volume_change_%": [-1.5, 0.0, 1.5], "pressure_GPa": [2.8, 0.0, -2.63], "band_gap_eV": [4.316, 4.19, 4.065], "charge_0": {"change_in_formation_energy_meV": [-112, 0, 94], "mean_distance_from_Ge_to_its_6_nearest_O_Å": [1.904, 1.911, 1.919], "mean_distance_from_an_empty_site_of_Ga_to_its_neighbours_Å": [1.816, 1.833, 1.851]}, "charge_-2": {"change_in_formation_energy_meV": [-5, 0, -11], "mean_distance_from_Ge_to_its_6_nearest_O_Å": [1.898, 1.905, 1.911], "mean_distance_from_an_empty_site_of_Ga_to_its_neighbours_Å": [1.839, 1.857, 1.876]}, "(0/-2)_between_different_centres_above_the_valence_band_eV": [1.632, 1.578, 1.526]}, "biaxial_strain_on_(0 0 1)": {"strain_%": [-2.0, -1.0, 0.0, 1.0, 2.0], "stress_GPa": [-7.17, -3.62, 0.0, 3.62, 7.17], "volume_change_per_unit_strain": 1.39, "band_gap_eV": [4.386, 4.293, 4.19, 4.038, 3.861], "rise_of_the_valence_top_beyond_its_mean_slope_meV": [-2, -1, 0, 41, 98], "charge_0": {"change_in_formation_energy_meV": [-483, -244, 0, 239, 465], "mean_distance_from_Ge_to_its_6_nearest_O_Å": [1.892, 1.901, 1.911, 1.922, 1.931], "mean_distance_from_an_empty_site_of_Ga_to_its_neighbours_Å": [1.824, 1.828, 1.833, 1.84, 1.847]}, "charge_-2": {"change_in_formation_energy_meV": [-286, -124, 0, 4, -66], "mean_distance_from_Ge_to_its_6_nearest_O_Å": [1.89, 1.897, 1.905, 1.912, 1.921], "mean_distance_from_an_empty_site_of_Ga_to_its_neighbours_Å": [1.831, 1.843, 1.857, 1.872, 1.889]}, "(0/-2)_between_different_centres_above_the_valence_band_eV": [1.677, 1.639, 1.578, 1.461, 1.313]}, "uniaxial_stress_along_[1 0 0]": {"strain_%": [-1.0, 0.0, 1.0], "stress_GPa": [-1.6, 0.0, 1.59], "volume_change_per_unit_strain": 0.39, "band_gap_eV": [4.221, 4.19, 4.157], "charge_0": {"change_in_formation_energy_meV": [-6, 0, 5], "mean_distance_from_Ge_to_its_6_nearest_O_Å": [1.909, 1.911, 1.914], "mean_distance_from_an_empty_site_of_Ga_to_its_neighbours_Å": [1.834, 1.833, 1.832]}, "charge_-2": {"change_in_formation_energy_meV": [84, 0, -99], "mean_distance_from_Ge_to_its_6_nearest_O_Å": [1.905, 1.905, 1.904], "mean_distance_from_an_empty_site_of_Ga_to_its_neighbours_Å": [1.854, 1.857, 1.861]}, "(0/-2)_between_different_centres_above_the_valence_band_eV": [1.623, 1.578, 1.526]}}, "run_times": ["HSE06 relaxation and search for lower states of the perfect supercell, in the DFT code (170 atoms): 29 s on one H200.", "HSE06 relaxation and search for lower states, in the DFT code, 2 runs (169 atoms): 1,528 to 3,146 s each on 16 vCPUs (AMD EPYC 9755, Intel Xeon).", "HSE06 relaxations and searches for lower states under strain of the perfect supercell, in the DFT code, 2 runs (170 atoms): 53 to 57 s each on one H200.", "HSE06 relaxations and searches for lower states under strain of the perfect supercell, in the DFT code (170 atoms): 91 s on one H100.", "HSE06 relaxations and searches for lower states under strain, in the DFT code, 2 runs (169 atoms): 8,464 to 17,037 s each on 16 vCPUs (Intel Xeon).", "DD-r²SCAN relaxation and search for lower states of the perfect supercell, in the DFT code (170 atoms): 42 s on one H200.", "DD-r²SCAN relaxation and search for lower states, in the DFT code, 2 runs (169 atoms): 43 to 64 s each on one H100.", "r²SCAN relaxation and search for lower states of the perfect supercell, in the DFT code (170 atoms): 139 s on 8 vCPUs (AMD EPYC).", "r²SCAN relaxation and search for lower states, in the DFT code, 2 runs (169 atoms): 195 to 399 s each on 8 vCPUs (Intel Xeon)."]}